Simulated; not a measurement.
{"film": "amorphous In–Zn oxide (In:Zn = 1:2)", "defect": "a doubly ionised oxygen vacancy", "series": "Oxygen vacancies in whole cells of amorphous In–Ga–Zn oxides, from film to film", "method": "Plane-wave PAW DFT in our DFT code, at the one k-point (¼, ¼, ¼) and at the film's own fixed lattice. r²SCAN found the structures, with the middle of a smooth cutoff at 330 eV in the searches and then at 540 eV. HSE06, DD-PBE0 and HISS are single points at those structures, at 510 eV. DD-PBE0 has 1/ε∞ = 0.249 of exact exchange, by the film's calculated ε∞, and HISS is a double range-separated hybrid. An even number of electrons was relaxed without spin, and then tested for a lower magnetic state in r²SCAN, but not in the hybrids. \"HSE06, relaxed\" has each structure converged again in HSE06. The search alone was at the k-point (½, ½, ½). A site is named by the metals about its O in the perfect film. A vacancy's site is the O's place that is left over when all O are matched to those by the least movement. The vacancy was relaxed at every O, and again with each near O halfway into it. Further starts came from a learned potential, which relaxed nine hard shakes at every O, and annealed the 16 lowest sites for 16 ps at up to 900 K. The neutral vacancy was relaxed at every O and about the lowest ionised forms, with metals drawn together, but had no anneal of its own, which may raise the level. A neutral form counts only if it keeps its electrons, though one that gives them to the conduction band may lie lower. A minimum or a hop wasn't kept if its atoms that move over 0.5 Å (16 or more, for a neutral form) form a chain across the cell, and so join their own images. A glass can relax for good when it's disturbed. So at low or limiting minima the defect was undone and the film relaxed, and any gain of over 0.05 eV was added back there, and at each minimum that is nearer to that film than to the first. That test can miss a gain, so a low site may still owe some of its depth to one. It can also find a gain that a form hadn't taken, which puts that form too high. A vacancy's O was put back in its own place and in other holes, 24 of them for the lowest sites. Hops between those minima were then tried in rounds, the likeliest to carry the flow first, by nudged elastic bands, and each saddle was converged and relaxed down both sides. It gets the lesser of their gains, and lies no lower than either. A converged elastic band also joins its own ends, at its top, and a low one that failed to was run longer, with twice the images. A band can step over a narrow saddle or a gain, or pass through a minimum or a hop that spans the cell, and so may join its ends too low. A minimum's chain across the cell was counted from the first film. But once the search had ended, up to two refused minima of charge +2 were tested further, if they lay over 0.05 eV under the lowest and had no chain as counted from a film that had relaxed for good. Each was kept if it stayed that low after more tests for a gain, and also after allowing for its change against plain vacancies in a cell four times as large. A gain that those tests found was also added back at any kept minimum that is nearer to its film than to every earlier one. The long-range barrier is the top of the lowest way that was found from a site to its own periodic image, over the cell's lowest site, without the zero-point energy. The diffusivity D is that of one defect in equilibrium on the whole periodic network, as the mean of three axes. The search aims at the lowest way in any direction, so D is often that of one channel, which repeats from cell to cell. Rates are from harmonic transition-state theory with quantum modes and no thermal expansion, times Skodje and Truhlar's tunnelling factor for a parabolic barrier. A prefactor is one saddle's rate divided by exp(−barrier/kT), so it includes the zero-point energy, which the barrier leaves out. Every method's rate has r²SCAN's prefactor, in which any other mode within 15 cm⁻¹ of zero counts as 15. The modes are the whole cell's, at the search's settings. A site's share of the time includes its vibrations' free energy, and a rate from the lowest site counts only for that site's share. Only the sites and saddles that matter most were converged at 540 eV, and have their own hybrids and modes. The rest keep the search's energies, moved as those moved on average, though a hybrid can reorder them by a few tenths of an eV. A linear fit of ours, of the hybrids' energies to interatomic distances, then picked any further minima of charge +2 that a hybrid might put under the lowest, and up to three of those were converged too. One was passed over if it lay in another relaxed film, or if its own or a neighbour's undoing showed a gain in r²SCAN, or by that fit one of over half its depth in a hybrid. No value is the fit's. It also picked saddles to converge, where their assumed heights made a hybrid's way across seem too low or too high. A step's free energy is never taken as lower than that of either end. Where unconverged minima more than halved D in that way, the weightiest were converged too. A missed hop would make D too low, and a missed deeper site too high. A real film also has rarer and deeper sites than one cell, and other defects that trap, so fewer defects should move more slowly there. A formation energy has the Fermi level at the same method's conduction edge, with the atoms at rest, counts O from ½O₂ and H from ½H₂, and has Kumagai and Oba's correction for a charge's images, as the mean over the cell's converged structures at that charge. The level is the Fermi level at which the lowest forms that were found at the two charges tie, wherever they lie in the cell. It's counted from that edge, so one in the gap is negative. D is the vacancy's, as the net flow of O that it carries, and not a tracer's. D at the edge is for the Fermi level at the conduction edge, if the ionised vacancy freely becomes the cell's lowest neutral one, which is assumed not to move. That one's hops would raise it, and a lower neutral form would lower it. It leaves out the charge +1, and the change in vibrations between those two. In, Ga and Zn count as bonded to O within 2.65, 2.35 and 2.5 Å, and to H within 2.45, 2.2 and 2.25. A bond to O is broken or made if it passes that by 0.15 Å on both sides.", "film's_making": "The film is modelled by 7 cubic, periodic and stoichiometric cells of 156 atoms, with no surface and no hydrogen of their own. A learned potential cooled each from a melt, at 10 K/ps from 1,900 to 700 K, at no pressure. 1 more of this film's cells was dropped for beginning to crystallise. r²SCAN relaxed the cells to zero pressure, though a cube keeps a shear stress of about 1 GPa, and aged them: it put a vacancy (neutral, and +2) or a proton at each O, or a hydride beside each metal atom, relaxed, undid that and relaxed again, and kept any form that was over 0.04 eV lower with no O–O or metal–metal bond. A wider search can still find lower ones. A sputtered or ALD film isn't made so, and its structure may differ.", "known_errors": "An ionised vacancy's change fills much of so small a cell, so one cell's figures are rough. In six cells of different compositions, r²SCAN's search went on with more starts at every O, about 65% more hops and a longer anneal at 1,000 K. That found a lower way across in three, by 0.10 to 0.32 eV, and moved the barrier by 0.13 eV (root mean square; 9%) and D at 300 °C by 0.9 of a decade. In 12 cells the lowest site and the two weightiest saddles were converged again in a cell eight times as large, in r²SCAN at the lower cutoff and with no new search. The heights of 19 saddles moved by 0.27 eV (root mean square; 19% of the mean barrier), and by up to 0.8, while 5 didn't converge. None of those cells was of lowered density. A minimum that is nearer to several relaxed films than to the first takes the greatest of their gains, which may be too much. At the search's own sites every method takes r²SCAN's gain, which the lowest has in about a third of the cells. Some of a site's depth in a hybrid may be a gain of the film's that r²SCAN lacks. The remaining tests were of single hops in such films. At the full cutoff and with opposite finite differences, 12 hops' r²SCAN prefactors moved by 0.08 of a decade (root mean square; 20%), but the harmonic approximation itself wasn't tested. At the same structures, 31 r²SCAN barriers differed in VASP by 0.05 eV (root mean square; 6%). Against the RPA at the same structures, 36 barriers of defects with H were on average 12% lower in r²SCAN, and 7 to 8% in HSE06 and DD-PBE0, while HISS's scattered by 12%. For 24 of bare vacancies, the root mean square difference was 5% in HSE06 and DD-PBE0, 10% in r²SCAN and 14% in HISS.", "lab_check": "We found no measured barrier or rate that is known to be this defect's, so these values are unchecked. Models of films' anneals and transistors' drift that were built on like calculations have missed their tests against measurements.", "cell": {"name": "cell 5", "atoms": "In24 Zn48 O84", "side_Å": 12.48, "film's_density_g/cm³": 6.17, "defects_per_cm³": "5e+20"}, "search": "624 relaxations and 630 tried hops gave 526 minima and 327 saddles that were kept. Of those, 7 sites and 14 tops were converged at 540 eV and kept, which in r²SCAN at 300 °C have 98% of the defect's time and 54% of the resistance. The main ones are given.", "lowest_sites": [{"site": "O 100 (In2Zn2)", "film's_change": {"furthest_move": "O by 1.54 Å", "move_over_0.5_Å": "15 O, 6 Zn and 1 In", "bonds_broken": "2 In–O and 16 Zn–O", "bonds_made": "6 In–O and 15 Zn–O"}, "over_the_lowest_eV": {"r²SCAN": 0.0, "HSE06": 0.0, "DD-PBE0": 0.0, "HISS": 0.0, "HSE06, relaxed": 0.0}, "share_of_the_defect's_time_in_r²SCAN": {"100 °C": "75%", "400 °C": "34%"}, "notes": ["The site and the change that are given are counted from the first film, by which this form spans the cell. It lies nearer to a film that has itself relaxed, in which it's the vacancy of an O on In2Zn2, 3.3 Å from that site, and moves 3 atoms by over 0.5 Å. It was kept after the search had ended, so no hop from it or neutral form about it was tried, and the barrier and D take the search's way across, which wasn't sought in its own film.", "In r²SCAN at the search's settings it lies 0.28 eV (21% of the long-range barrier) under the lowest site that the search kept. Relaxed again in a cell four times as large, where its form may change, it falls by 0.13 eV (10%) against plain vacancies, which isn't included.", "Its own film has gained 0.13 eV in the search's r²SCAN, and at the higher cutoffs 0.12 eV in r²SCAN, 0.08 eV in HSE06, 0.08 eV in DD-PBE0 and 0.04 eV in HISS. Each method had its own gain added back, with HSE06's for relaxed HSE06. A further 0.06 eV was added in every method, for a lower film that its own or another minimum's test found. For D that gain is a free energy, with both films' vibrations, and is never under zero. The search's own sites lack those corrections, so their shares of the time don't quite compare, and for D at the edge the neutral form has the vibrations of the lowest of them."]}, {"site": "O 130 (In2Zn2)", "film's_change": {"furthest_move": "O by 1.51 Å", "move_over_0.5_Å": "15 O, 6 Zn and 1 In", "bonds_broken": "2 In–O and 12 Zn–O", "bonds_made": "4 In–O and 14 Zn–O"}, "over_the_lowest_eV": {"r²SCAN": 0.08, "HSE06": 0.08, "DD-PBE0": 0.07, "HISS": 0.14, "HSE06, relaxed": 0.07}, "share_of_the_defect's_time_in_r²SCAN": {"100 °C": "24%", "400 °C": "27%"}, "notes": ["The site and the change that are given are counted from the first film, by which this form spans the cell. It lies nearer to a film that has itself relaxed, in which it's the vacancy of an O on In2Zn2, 0.2 Å from that site, and moves one atom by over 0.5 Å. It was kept after the search had ended, so no hop from it or neutral form about it was tried, and the barrier and D take the search's way across, which wasn't sought in its own film.", "In r²SCAN at the search's settings it lies 0.20 eV (14% of the long-range barrier) under the lowest site that the search kept. Relaxed again in a cell four times as large, where its form may change, it falls by 0.18 eV (13%) against plain vacancies, which isn't included.", "Its own film has gained 0.13 eV in the search's r²SCAN, and at the higher cutoffs 0.12 eV in r²SCAN, 0.08 eV in HSE06, 0.08 eV in DD-PBE0 and 0.04 eV in HISS. Each method had its own gain added back, with HSE06's for relaxed HSE06. A further 0.06 eV was added in every method, for a lower film that its own or another minimum's test found. For D that gain is a free energy, with both films' vibrations, and is never under zero. The search's own sites lack those corrections, so their shares of the time don't quite compare, and for D at the edge the neutral form has the vibrations of the lowest of them."]}], "lowest_way_across_in_r²SCAN": {"steps": 26, "sites": "O 116 (InZn3), O 130 (In2Zn2), O 100 (In2Zn2), O 137 (In3Zn), O 100 (In2Zn2), O 85 (In3), O 106 (InZn3), O 116 (InZn3)"}, "limiting_steps": [{"step": "the film rearranges about the defect", "top": "a saddle", "sites": ["InZn3"], "O_moves_Å": 1.62, "film's_change": {"furthest_move": "O by 1.62 Å", "move_over_0.5_Å": "1 O", "bonds_broken": "1 In–O and 1 Zn–O", "bonds_made": "1 Zn–O"}, "moving_O's_metals": "Zn at 1.94 Å (4 O), In at 2.03 Å (5 O), Zn at 2.28 Å (5 O)", "atoms_within_3.5_Å_of_the_moving_O_xyz": "O 0.00 0.00 0.00; Zn 0.79 1.77 0.08; In -1.71 -0.24 -1.07; Zn 2.17 -0.70 0.21; O 2.10 0.95 1.34; O -1.26 -2.32 -1.16; Zn -1.82 1.67 1.51; O -1.16 1.15 -2.55; O -0.51 2.92 0.96; O 2.30 -1.62 -1.54; Zn 1.21 0.49 2.99; O 1.43 2.51 -1.60; In 0.58 -2.56 -2.03; In 0.95 1.06 -3.01; O -3.08 1.53 -0.16", "imaginary_wavenumber_cm⁻¹": 98, "over_the_lowest_site_eV": {"r²SCAN": 1.33, "HSE06": 1.48, "DD-PBE0": 1.49, "HISS": 1.83, "HSE06, relaxed": 1.47}, "prefactor_from_r²SCAN's_lowest_site_THz": {"100 °C": 1200.0, "200 °C": 950.0, "300 °C": 820.0, "400 °C": 750.0}, "share_of_the_network's_resistance_in_r²SCAN": {"100 °C": "31%", "400 °C": "10%"}, "sets_the_barrier_in": ["r²SCAN"]}, {"step": "the film rearranges about the defect", "top": "a saddle", "sites": ["InZn3", "InZn3"], "O_moves_Å": 0.88, "film's_change": {"furthest_move": "Zn by 0.97 Å", "move_over_0.5_Å": "2 Zn and 3 O", "bonds_broken": "2 In–O and 2 Zn–O", "bonds_made": "1 In–O and 2 Zn–O"}, "moving_O's_metals": "Zn at 2.03 Å (5 O), Zn at 2.11 Å (5 O), In at 2.20 Å (5 O)", "atoms_within_3.5_Å_of_the_moving_O_xyz": "O 0.00 0.00 0.00; Zn -0.99 1.77 0.05; Zn -1.41 -1.02 1.21; In -0.29 -0.07 -2.18; Zn 2.16 0.74 1.20; O -2.59 0.64 0.79; O -2.02 1.32 -1.73; O 2.91 1.30 -0.47; O 0.26 3.13 -0.87; O 1.86 -0.16 -2.75; O -0.74 -2.96 1.39; Zn -0.64 -3.30 -0.52; Zn 1.81 2.39 -1.61", "imaginary_wavenumber_cm⁻¹": 74, "over_the_lowest_site_eV": {"r²SCAN": 1.26, "HSE06": 1.39, "DD-PBE0": 1.39, "HISS": 1.58, "HSE06, relaxed": 1.38}, "prefactor_from_r²SCAN's_lowest_site_THz": {"100 °C": 3700.0, "200 °C": 3200.0, "300 °C": 3000.0, "400 °C": 2800.0}, "share_of_the_network's_resistance_in_r²SCAN": {"100 °C": "16%", "400 °C": "12%"}, "notes": ["Here or in a minimum beside it the film itself has relaxed for good, for which 0.04 eV, from the search, was added to every method's energy."]}, {"step": "the film rearranges about the defect", "top": "a saddle", "sites": ["In3"], "O_moves_Å": 1.32, "film's_change": {"furthest_move": "O by 1.32 Å", "move_over_0.5_Å": "3 O and 2 Zn", "bonds_broken": "1 In–O and 2 Zn–O", "bonds_made": "3 Zn–O"}, "moving_O's_metals": "Zn at 1.95 Å (4 O), Zn at 1.98 Å (4 O), In at 2.18 Å (6 O)", "atoms_within_3.5_Å_of_the_moving_O_xyz": "O 0.00 0.00 0.00; Zn -1.79 -0.32 -0.71; Zn 1.37 1.40 -0.24; In 0.32 0.03 2.16; O 2.22 0.71 1.44; Zn 1.79 -2.12 -0.68; O -1.83 -2.37 -0.40; O -1.10 -1.40 2.57; O -0.89 1.95 2.37; O -2.79 1.48 -0.53; Zn -0.83 -2.86 1.26; Zn -2.51 1.47 1.43; O 1.97 1.85 -2.01", "imaginary_wavenumber_cm⁻¹": 67, "over_the_lowest_site_eV": {"r²SCAN": 1.3, "HSE06": 1.56, "DD-PBE0": 1.56, "HISS": 2.0, "HSE06, relaxed": 1.55}, "prefactor_from_r²SCAN's_lowest_site_THz": {"100 °C": 6300.0, "200 °C": 4300.0, "300 °C": 3500.0, "400 °C": 3100.0}, "share_of_the_network's_resistance_in_r²SCAN": {"100 °C": "5%", "400 °C": "7%"}, "sets_the_barrier_in": ["HSE06", "DD-PBE0", "HSE06, relaxed"]}, {"step": "O moves into the vacancy", "top": "a saddle", "sites": ["InZn3", "In3Zn"], "O_moves_Å": 1.93, "film's_change": {"furthest_move": "O by 1.93 Å", "move_over_0.5_Å": "4 O and 1 Zn", "bonds_broken": "5 In–O and 1 Zn–O", "bonds_made": "1 In–O and 1 Zn–O"}, "moving_O's_metals": "Zn at 1.90 Å (3 O), In at 2.19 Å (6 O), In at 2.30 Å (6 O), In at 2.53 Å (6 O)", "atoms_within_3.5_Å_of_the_moving_O_xyz": "O 0.00 0.00 0.00; Zn -1.73 -0.17 0.76; In -0.63 -0.33 -2.07; In 1.98 -1.11 -0.37; In 1.42 2.03 -0.52; O 1.61 0.37 -1.94; O 2.60 0.56 0.83; O -2.60 -0.44 -0.91; O 1.49 -1.98 1.58; In -0.46 -2.63 1.64; Zn 1.90 -0.27 2.49; O -1.08 1.65 -2.58; O -2.08 -0.50 2.57; O -0.96 -2.46 -2.16", "imaginary_wavenumber_cm⁻¹": 90, "over_the_lowest_site_eV": {"r²SCAN": 1.52, "HSE06": 1.65, "DD-PBE0": 1.65, "HISS": 1.83, "HSE06, relaxed": 1.64}, "prefactor_from_r²SCAN's_lowest_site_THz": {"100 °C": 19.0, "200 °C": 18.0, "300 °C": 17.0, "400 °C": 17.0}, "share_of_the_network's_resistance_in_r²SCAN": {"100 °C": "0%", "400 °C": "0%"}, "sets_the_barrier_in": ["HISS"]}], "long-range_barrier_eV": {"r²SCAN": 1.33, "HSE06": 1.56, "DD-PBE0": 1.56, "HISS": 1.83, "HSE06, relaxed": 1.55}, "its_range_across_methods": {"eV": 0.5, "percent_of_their_mean": 32}, "that_barrier_plus_the_lowest_site's_formation_energy_eV": {"r²SCAN": 2.78, "HSE06": 3.07, "DD-PBE0": 3.69, "HISS": 4.21, "HSE06, relaxed": 3.13}, "plainly_relaxed_vacancies_over_the_lowest_site_in_r²SCAN_eV": {"least": 0.29, "median": 1.46}, "level_(+2/0)_between_the_lowest_forms,_from_the_conduction_edge_eV": {"r²SCAN": 0.52, "HSE06": 0.4, "DD-PBE0": 0.1, "HISS": 0.17, "HSE06, relaxed": 0.36}, "diffusivity": {"100 °C": {"log10_of_D_in_cm²/s": {"r²SCAN": -17.4, "HSE06": -19.9, "DD-PBE0": -19.9, "HISS": -23.5, "HSE06, relaxed": -19.7}, "range_in_decades": 6.1, "log10_of_D_at_the_edge": "the same"}, "200 °C": {"log10_of_D_in_cm²/s": {"r²SCAN": -13.8, "HSE06": -15.7, "DD-PBE0": -15.6, "HISS": -18.4, "HSE06, relaxed": -15.5}, "range_in_decades": 4.6, "log10_of_D_at_the_edge": {"r²SCAN": -13.8, "HSE06": -15.7, "DD-PBE0": -15.7, "HISS": -18.4, "HSE06, relaxed": -15.5}}, "300 °C": {"log10_of_D_in_cm²/s": {"r²SCAN": -11.4, "HISS": -15.1, "HSE06, relaxed": -12.8}, "range_in_decades": 3.6, "log10_of_D_at_the_edge": "the same"}, "400 °C": {"log10_of_D_in_cm²/s": {"r²SCAN": -9.9, "HSE06": -11.0, "DD-PBE0": -11.0, "HISS": -12.7, "HSE06, relaxed": -10.9}, "range_in_decades": 2.9, "log10_of_D_at_the_edge": {"r²SCAN": -9.9, "HSE06": -11.0, "DD-PBE0": -11.0, "HISS": -12.8, "HSE06, relaxed": -10.9}}}, "Arrhenius_fit_of_D": {"activation_energy_eV": {"r²SCAN": 1.25, "HSE06": 1.48, "DD-PBE0": 1.48, "HISS": 1.79, "HSE06, relaxed": 1.47}, "log10_of_D0_in_cm²/s": {"r²SCAN": -0.5, "HSE06": 0.1, "DD-PBE0": 0.1, "HISS": 0.6, "HSE06, relaxed": 0.1}}, "notes": ["The defect was undone at 82 minima of charge +2, and gains of up to 0.35 eV were added back at 40 of all 526. Without that, r²SCAN's barrier in the search would be 1.54 eV and not 1.35.", "In r²SCAN the level rests on a shallow neutral vacancy, whose electrons the band would probably take in a larger cell."], "run_times": ["rough r²SCAN relaxations of a search, in our DFT code, 301 runs (156 atoms): 46 to 1,862 s each on 4 vCPUs (AMD EPYC, Intel Xeon).", "rough r²SCAN searches for saddles, from guesses or nudged elastic bands, with their descents, in our DFT code, 362 runs (155 atoms): 73 to 3,525 s each on 4 vCPUs (AMD EPYC, Intel Xeon).", "rough r²SCAN nudged elastic bands with twice the images, and their saddles and descents, in our DFT code, 4 runs (155 atoms): 676 to 2,667 s each on 8 vCPUs (AMD EPYC, Intel Xeon).", "rough r²SCAN relaxations of a search, in our DFT code, 69 runs (156 atoms): 32 to 505 s each on 8 vCPUs (AMD EPYC, Intel Xeon).", "rough r²SCAN relaxations in a cell four times as large, in our DFT code, 7 runs (623 to 624 atoms): 110 to 886 s each on 16 vCPUs (AMD EPYC, Intel Xeon).", "r²SCAN relaxation and single point, in our DFT code, 9 runs (155 to 156 atoms): 154 to 533 s each on 8 vCPUs (AMD EPYC, Intel Xeon).", "single points in HSE06, DD-PBE0, HISS, with the search for lower states, in our DFT code, 22 runs (155 to 156 atoms): 38 to 55 s each on one H100.", "HSE06 relaxation and single point, in our DFT code, 8 runs (155 atoms): 20 to 33 s each on one H100.", "the whole cell's rough r²SCAN force constants, by finite differences, in our DFT code, 22 runs (155 to 156 atoms): 106 to 186 s each on one H100.", "r²SCAN saddle search and single point, in our DFT code, 13 runs (155 atoms): 147 to 583 s each on 8 vCPUs (AMD EPYC, Intel Xeon).", "HSE06 saddle search and single point, in our DFT code, 13 runs (155 atoms): 23 to 52 s each on one H100.", "the molecule O₂ in each method, in our DFT code (2 atoms): 65 s on one H200."]}